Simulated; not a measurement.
{"formula": "Sr3Ir7Ga2", "space_group": "R-3m", "property": "Bader charges", "method": {"name": "r²SCAN, with Bader's analysis of the density", "program": "our DFT code", "known_error": "In our tests on over 100 crystals, our DFT code's and VASP's mean charges of an element differed by 0.01 e in the median, and by about 0.3 e at most, in perchlorates, where our DFT code's match a calculation with all the electrons."}, "notes": ["Sites are numbered by element in the order of the structure's list, and are given only where an element's atoms differ by 0.05 e or more.", "A Bader charge is not an oxidation state: in a salt it's usually smaller, and in an alloy it also counts how the atoms share the space.", "Our own script averages the atoms' charges, and gives any maximum of the density on a bond between two like atoms of a non-metal or metalloid to those atoms.", "Electrons between the atoms, as in an electride, count as an atom's unless the density has a maximum there.", "The values leave out spin–orbit coupling."], "values": {"mean_charges_e": {"Sr": 1.35, "Ir": -0.75, "Ga": 0.58}, "charges_of_unlike_sites_e": {"Sr1": 1.4, "Sr2": 1.33, "Ir1": -0.55, "Ir2": -0.78}, "mean_basin_volumes_Å3": {"Sr": 16.2, "Ir": 20.9, "Ga": 12.2}}, "structure": {"cell": {"a": 5.539, "c": 24.754}, "sites": [["Sr", "3a", 0, 0, 0], ["Sr", "6c", 0, 0, 0.1398], ["Ir", "3b", 0, 0, 0.5], ["Ir", "18h", 0.1632, 0.8368, 0.2526], ["Ga", "6c", 0, 0, 0.336]], "relaxed_in": "r²SCAN", "starting_structure": "a guess, made by putting other elements into another crystal's structure, and relaxing or resizing it with learned potentials"}, "ground_state": {"method": "r²SCAN", "program": "our DFT code", "energy_above_hull_meV_per_atom": 0, "magnetic_order": "none"}, "notes_on_the_results": {"notes": ["The remaining notes are on the crystal's structure and ground state.", "Spin–orbit coupling takes the ground state's density of states at the Fermi level from 0.40 to 0.50 per eV per atom."]}, "run_times": {"this_property": ["Our DFT code, r²SCAN single point with Bader charges (12 atoms, 500 k-points): 40 s on 4 vCPUs (AMD EPYC)."]}}